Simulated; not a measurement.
{"material": "P6₃mc InN(11-20) on P-4m2 InGaP₂(100) [zincblende (110)]", "family": "junctions of semiconductors and insulators", "design": {"substrate": "InGaP2", "film": "InN", "fit": 1}, "method": "One abrupt interface between two stoichiometric slabs in vacuum, at 0 K, with the film strained to the substrate. Indices are on the axes of each space group's standard setting. Each crystal was relaxed beforehand in r²SCAN+rVV10 in VASP. The learned potential PET-MAD ranked its faces and endings, and with D3 chose the arrangement, and but for magnetic metals and some other magnets set the film's thinning and inner displacements and each slab's far face, which DFT holds as they are. r²SCAN+rVV10 in our DFT code (PAW, 480 eV, dipole correction) relaxed up to 6 Å on each side of the interface, and the same atoms of each slab alone, for up to three pairs of endings. The values are those of the pair with the highest work of separation less the cost of its two cuts, which is the potential's less what the bare slabs gain in DFT. Band edges are those of the unstrained bulk crystals in HSE06, plus any spin–orbit shift from r²SCAN in VASP, lined up by the atoms' potentials in each slab's middle, and followed to the interface along any field there.", "check_against_measurements": {"summary": "The valence offsets were compared with published measurements on 103 pairs, whatever face was measured, and the conduction offsets on 40, many of them derived from measured gaps. They were 0.91 and 0.93 eV off (root mean square). Half of the valence offsets were within 0.38 eV, but 19 missed by over 1 eV, and the worst by 3.9 eV. Sorted afterwards, those with a face that is said to be made neutral by a partly filled plane, or with a warning of a field, did no better than predicting no change, and those with a gap of over 6 eV were about 1.2 eV off. The work and the dipole are unchecked. About a fifth of the library was added after this comparison: most of its magnets, ordered alloys and semimetals, every crystal of over 24 atoms, and those with Pr, Nd or a noble gas.", "properties": {"valence offset": {"bar": "missed, with a mean error in a change of 0.92 eV, against a bar of 0.35 and 1.76 for predicting no change", "least_change_taken_as_resolved": "0.95 eV"}, "conduction offset": {"bar": "missed, with a mean error in a change of 0.70 eV, against a bar of 0.35 and 1.42 for predicting no change", "least_change_taken_as_resolved": "0.95 eV"}}}, "warnings": ["Under this face, InGaP₂'s ordered cell has planes with unlike shares of In and Ga, where a random alloy's are alike. So its bare levels and the values belong to this ordering and ending, and needn't be the alloy's.", "InGaP₂ is a small ordered cell, which stands for a crystal whose mixed atoms are usually disordered. Its gap and band edges may differ from a random one's by a few tenths of an eV.", "Nothing tests how far the two crystals would react in time, or whether this interface could be grown. Other faces, endings or oxygen contents can give very different values."], "caution": "Some of these results are doubtful; see the notes after them.", "substrate": {"formula": "InGaP2", "space_group": "P-4m2", "lattice_lengths_A": [3.985, 3.985, 5.709], "face": "(100)", "cells_in_the_ending": 1, "outer_planes_before_relaxing": "GaP, InP at 2.0 Å", "on_the_relaxed_bare_face": "each element's outermost atom lies at a depth of 0.0 Å for P, 0.7 Å for Ga and 2.1 Å for In", "hse06_gap_eV": 1.78, "r2scan_rvv10_gap_without_spin_orbit_coupling_eV": 1.39, "spin_orbit_coupling_included": true, "bare_ionisation_energy_eV": 5.76, "bare_electron_affinity_eV": 3.98}, "film": {"formula": "InN", "space_group": "P6_3mc", "lattice_lengths_A": [3.54, 3.54, 5.723], "face": "(11-20)", "cells_in_the_ending": 1, "outer_planes_before_relaxing": "In₂N₂, In₂N₂ at 1.8 Å", "on_the_relaxed_bare_face": "each element's outermost atom lies at a depth of 0.0 Å for N and 0.2 Å for In", "note": "The lattice lengths are the unstrained crystal's, and the bare levels the strained film's.", "hse06_gap_eV": 0.68, "r2scan_rvv10_gap_without_spin_orbit_coupling_eV": 0.04, "spin_orbit_coupling_included": true, "bare_ionisation_energy_eV": 5.92, "bare_electron_affinity_eV": 5.23}, "fit": "2 cells of InN(11-20) on 3 of InGaP₂(100), with [0001] along [001], in 68.2 Å² and 176 atoms; the film is strained by −0.2% and −2.5% in the plane and +1.5% along its normal", "values": {"valence_offset_eV": -0.54, "conduction_offset_eV": -1.64, "work_of_separation_J_per_m2": 1.44, "shortest_distance_across_A": 1.73, "interface_dipole_eV": -0.39, "alignment": "staggered (type II), with the lower conduction edge in InN and the higher valence edge in InGaP₂"}, "standard_errors": {"valence_offset_eV": 0.2, "conduction_offset_eV": 0.2, "interface_dipole_eV": 0.2}, "definitions": {"valence_offset_eV": "The film's valence edge less the substrate's.", "conduction_offset_eV": "The film's conduction edge less the substrate's.", "work_of_separation_J_per_m2": "The energy to part the interface into two relaxed slabs, with the film still strained.", "shortest_distance_across_A": "The shortest distance between an atom of the substrate and one of the film.", "interface_dipole_eV": "How far joining raises the film's levels against the substrate's, from where a common vacuum level puts them.", "standard_errors": "Rough allowances for tied endings, a field in a slab, charge in r²SCAN's bands or a semimetal's gap on the k-mesh. They aren't statistical, and leave out the method's own error."}, "search": ["the learned potential PET-MAD, with D3's dispersion, relaxed 32 placings of 2 pairs of endings, and has a work of separation of 1.42 J/m² for this one", "InGaP₂ ends, before relaxing and in one cell of its face, in GaP, InP at 2.0 Å", "InN ends, before relaxing and in one cell of its face, in In₂N₂, In₂N₂ at 1.8 Å", "InGaP₂'s indices are on its ordered cell's axes, and its (100) is the (110) face of its parent zincblende"], "other_endings": ["in the same DFT with InGaP₂ ending in InP, GaP at 2.0 Å, which ranks 0.29 J/m² behind: valence offset −0.49 eV, conduction offset −1.58 eV, dipole +0.01 eV and work of separation 1.15 J/m², with a bare ionisation energy of 5.42 eV for InGaP₂ and N–P nearest across (its joined cell's furthest atom, of N, moved 0.66 Å; less sure, for charge in r²SCAN's own bands)"], "bonding": "shortest distance across 1.73 Å (N–P, the film's atom first); contacts within 1.17 times their covalent radii and 0.7 Å of both atoms' shortest: N–P 2.9 per nm² at 1.73–1.74 Å, N–Ga 2.9 per nm² at 1.92–1.94 Å, In–P 1.5 per nm² at 2.49 Å, In–Ga 1.5 per nm² at 2.51 Å", "structure": {"cell_A": [[0.0, 5.709, 0.0], [-11.954, 0.0, 0.0], [0.0, 0.0, 60.48]], "symbols": "In P Ga P In P Ga P In P Ga P In P Ga P In P Ga P In P Ga P In P Ga P In P Ga P In P Ga P In P Ga P In P Ga P In P Ga P In P Ga P In P Ga P In P Ga P In P Ga P In P Ga P In P Ga P In In N N In In N N In In N N In In N N In In N N In In N N In In N N In In N N In In N N In In N N In In N N In In N N In In N N In In N N In In N N In In N N In In N N In In N N In In N N In In N N In In N N In In N N In In N N In In N N In In N N In In N N", "substrate_atoms": 72, "positions_from_the_learned_potential_A": [[-7.98, 5.31, 8.08], [-5.98, 3.95, 7.51], [-5.98, 2.84, 9.62], [-7.97, 1.53, 9.65], [-7.97, 5.7, 11.69], [-5.98, 4.13, 11.65], [-5.98, 2.85, 13.66], [-7.97, 1.55, 13.66], [-7.97, 0.0, 15.65], [-5.98, 4.16, 15.65], [-5.98, 2.85, 17.64], [-7.97, 1.55, 17.64], [-7.97, 0.0, 19.63], [-5.98, 4.16, 19.63], [-5.98, 2.85, 21.62], [-7.97, 1.55, 21.62], [-7.97, 0.0, 23.62], [-5.98, 4.16, 23.62], [-5.93, 2.81, 25.5], [-7.98, 1.64, 25.5], [-7.97, 0.07, 27.38], [-6.01, 4.19, 27.36], [-6.0, 2.91, 29.28], [-7.87, 1.53, 29.42], [-3.99, 5.31, 8.08], [-2.0, 3.95, 7.51], [-1.99, 2.84, 9.62], [-3.98, 1.53, 9.65], [-3.98, 5.7, 11.69], [-1.99, 4.13, 11.65], [-1.99, 2.85, 13.66], [-3.98, 1.55, 13.66], [-3.98, 0.0, 15.65], [-1.99, 4.16, 15.65], [-1.99, 2.85, 17.64], [-3.98, 1.55, 17.64], [-3.98, 0.0, 19.63], [-1.99, 4.16, 19.63], [-1.99, 2.85, 21.62], [-3.98, 1.55, 21.62], [-3.98, 0.0, 23.62], [-1.99, 4.16, 23.62], [-1.98, 2.85, 25.63], [-3.95, 1.51, 25.66], [-3.97, 5.62, 27.64], [-1.99, 4.06, 27.71], [-2.25, 2.9, 29.81], [-4.27, 1.41, 29.66], [-0.01, 5.31, 8.08], [-9.97, 3.95, 7.51], [-9.96, 2.84, 9.62], [-11.95, 1.53, 9.65], [-11.95, 5.7, 11.69], [-9.96, 4.13, 11.65], [-9.96, 2.85, 13.66], [0.0, 1.55, 13.66], [0.0, 0.0, 15.65], [-9.96, 4.16, 15.65], [-9.96, 2.85, 17.64], [0.0, 1.55, 17.64], [0.0, 0.0, 19.63], [-9.96, 4.16, 19.63], [-9.96, 2.85, 21.62], [0.0, 1.55, 21.62], [0.0, 0.0, 23.62], [-9.96, 4.16, 23.62], [-10.01, 2.86, 25.6], [-0.01, 1.49, 25.74], [-0.08, 0.02, 27.87], [-9.98, 4.28, 27.57], [-9.08, 3.46, 29.52], [-0.46, 1.11, 30.18], [-3.17, 0.54, 52.71], [-4.79, 3.39, 52.71], [-2.91, 4.23, 52.96], [-5.06, 1.37, 52.97], [-5.99, 0.69, 51.17], [-1.98, 3.54, 51.17], [-5.94, 4.24, 51.12], [-2.02, 1.38, 51.12], [-2.98, 0.68, 49.31], [-4.98, 3.53, 49.31], [-2.95, 4.23, 49.34], [-5.01, 1.37, 49.34], [-5.96, 0.69, 47.54], [-2.0, 3.54, 47.54], [-5.95, 4.24, 47.54], [-2.01, 1.38, 47.54], [-2.97, 0.69, 45.74], [-4.99, 3.54, 45.74], [-2.96, 4.24, 45.74], [-5.0, 1.38, 45.74], [-5.96, 0.69, 43.95], [-2.0, 3.54, 43.95], [-5.95, 4.24, 43.95], [-2.01, 1.38, 43.95], [-2.97, 0.69, 42.15], [-4.99, 3.54, 42.15], [-2.96, 4.24, 42.15], [-5.0, 1.38, 42.15], [-5.96, 0.69, 40.35], [-2.0, 3.54, 40.35], [-5.95, 4.24, 40.35], [-2.01, 1.38, 40.35], [-2.97, 0.69, 38.55], [-4.99, 3.54, 38.55], [-2.96, 4.24, 38.55], [-5.0, 1.38, 38.55], [-5.96, 0.69, 36.76], [-2.0, 3.54, 36.76], [-5.95, 4.24, 36.76], [-2.01, 1.38, 36.76], [-3.03, 0.63, 35.04], [-5.05, 3.56, 34.95], [-3.02, 4.19, 34.97], [-5.04, 1.4, 34.9], [-5.94, 0.79, 33.06], [-2.04, 3.36, 33.28], [-6.01, 4.32, 33.17], [-1.97, 1.24, 33.3], [-2.48, 0.24, 31.5], [-5.07, 4.16, 31.25], [-2.88, 3.87, 31.36], [-4.63, 0.7, 31.19], [-9.15, 0.54, 52.71], [-10.77, 3.39, 52.71], [-8.88, 4.23, 52.96], [-11.03, 1.37, 52.97], [-0.01, 0.69, 51.17], [-7.95, 3.54, 51.17], [-11.92, 4.24, 51.12], [-8.0, 1.38, 51.12], [-8.96, 0.68, 49.31], [-10.96, 3.53, 49.31], [-8.93, 4.23, 49.34], [-10.99, 1.37, 49.34], [-11.94, 0.69, 47.54], [-7.98, 3.54, 47.54], [-11.92, 4.24, 47.54], [-7.99, 1.38, 47.54], [-8.95, 0.69, 45.74], [-10.97, 3.54, 45.74], [-8.94, 4.24, 45.74], [-10.98, 1.38, 45.74], [-11.94, 0.69, 43.95], [-7.98, 3.54, 43.95], [-11.92, 4.24, 43.95], [-7.99, 1.38, 43.95], [-8.95, 0.69, 42.15], [-10.97, 3.54, 42.15], [-8.94, 4.24, 42.15], [-10.98, 1.38, 42.15], [-11.94, 0.69, 40.35], [-7.98, 3.54, 40.35], [-11.92, 4.24, 40.35], [-7.99, 1.38, 40.35], [-8.95, 0.69, 38.55], [-10.97, 3.54, 38.55], [-8.94, 4.24, 38.55], [-10.98, 1.38, 38.55], [-11.94, 0.69, 36.76], [-7.98, 3.54, 36.76], [-11.92, 4.24, 36.76], [-7.99, 1.38, 36.76], [-8.87, 0.68, 34.96], [-10.93, 3.54, 34.99], [-8.91, 4.23, 34.9], [-10.89, 1.39, 35.01], [-11.9, 0.63, 33.34], [-8.02, 3.56, 33.05], [-0.04, 4.2, 33.24], [-8.02, 1.39, 33.08], [-9.11, 0.65, 31.4], [-11.39, 3.72, 31.23], [-9.15, 4.21, 31.25], [-11.19, 1.41, 31.37]], "relaxed_positions_A": [[-7.98, 5.31, 8.08], [-5.98, 3.95, 7.51], [-5.98, 2.84, 9.62], [-7.97, 1.53, 9.65], [-7.97, 5.7, 11.69], [-5.98, 4.13, 11.65], [-5.98, 2.85, 13.66], [-7.97, 1.55, 13.66], [-7.97, 0.0, 15.65], [-5.98, 4.16, 15.65], [-5.98, 2.85, 17.64], [-7.97, 1.55, 17.64], [-7.97, 0.0, 19.63], [-5.98, 4.16, 19.63], [-5.98, 2.85, 21.62], [-7.97, 1.55, 21.62], [-7.97, 0.0, 23.62], [-5.98, 4.16, 23.62], [-5.94, 2.81, 25.52], [-7.98, 1.64, 25.5], [-7.96, 0.08, 27.41], [-6.03, 4.18, 27.38], [-6.01, 2.89, 29.3], [-7.93, 1.58, 29.42], [-3.99, 5.31, 8.08], [-2.0, 3.95, 7.51], [-1.99, 2.84, 9.62], [-3.98, 1.53, 9.65], [-3.98, 5.7, 11.69], [-1.99, 4.13, 11.65], [-1.99, 2.85, 13.66], [-3.98, 1.55, 13.66], [-3.98, 0.0, 15.65], [-1.99, 4.16, 15.65], [-1.99, 2.85, 17.64], [-3.98, 1.55, 17.64], [-3.98, 0.0, 19.63], [-1.99, 4.16, 19.63], [-1.99, 2.85, 21.62], [-3.98, 1.55, 21.62], [-3.98, 0.0, 23.62], [-1.99, 4.16, 23.62], [-1.97, 2.85, 25.64], [-3.95, 1.51, 25.66], [-3.98, 5.61, 27.64], [-2.0, 4.06, 27.72], [-2.19, 2.87, 29.84], [-4.25, 1.4, 29.67], [-0.01, 5.31, 8.08], [-9.97, 3.95, 7.51], [-9.96, 2.84, 9.62], [-11.95, 1.53, 9.65], [-11.95, 5.7, 11.69], [-9.96, 4.13, 11.65], [-9.96, 2.85, 13.66], [0.0, 1.55, 13.66], [0.0, 0.0, 15.65], [-9.96, 4.16, 15.65], [-9.96, 2.85, 17.64], [0.0, 1.55, 17.64], [0.0, 0.0, 19.63], [-9.96, 4.16, 19.63], [-9.96, 2.85, 21.62], [0.0, 1.55, 21.62], [0.0, 0.0, 23.62], [-9.96, 4.16, 23.62], [-10.02, 2.87, 25.61], [-0.01, 1.5, 25.73], [-0.09, 0.04, 27.87], [-9.98, 4.31, 27.52], [-9.26, 3.45, 29.56], [-0.48, 1.08, 30.22], [-3.15, 0.52, 52.74], [-4.78, 3.37, 52.73], [-2.89, 4.2, 52.99], [-5.04, 1.35, 52.99], [-5.97, 0.66, 51.19], [-1.96, 3.52, 51.19], [-5.92, 4.22, 51.15], [-2.01, 1.36, 51.15], [-2.97, 0.66, 49.33], [-4.96, 3.51, 49.33], [-2.93, 4.21, 49.37], [-5.0, 1.35, 49.37], [-5.94, 0.67, 47.56], [-1.99, 3.52, 47.56], [-5.93, 4.22, 47.56], [-2.0, 1.36, 47.56], [-2.96, 0.67, 45.76], [-4.98, 3.52, 45.76], [-2.94, 4.22, 45.76], [-4.98, 1.36, 45.76], [-5.94, 0.67, 43.97], [-1.99, 3.52, 43.97], [-5.93, 4.22, 43.97], [-2.0, 1.36, 43.97], [-2.96, 0.67, 42.17], [-4.98, 3.52, 42.17], [-2.94, 4.22, 42.17], [-4.98, 1.36, 42.17], [-5.94, 0.67, 40.37], [-1.99, 3.52, 40.37], [-5.93, 4.22, 40.37], [-2.0, 1.36, 40.37], [-2.96, 0.67, 38.58], [-4.98, 3.52, 38.57], [-2.94, 4.22, 38.57], [-4.98, 1.36, 38.58], [-5.94, 0.67, 36.78], [-1.99, 3.52, 36.78], [-5.93, 4.22, 36.78], [-2.0, 1.36, 36.78], [-3.03, 0.61, 35.05], [-5.04, 3.54, 34.96], [-3.0, 4.17, 35.0], [-5.03, 1.38, 34.92], [-5.94, 0.79, 33.06], [-2.03, 3.34, 33.29], [-5.98, 4.32, 33.19], [-1.96, 1.22, 33.33], [-2.48, 0.22, 31.52], [-5.06, 4.13, 31.26], [-2.88, 3.84, 31.38], [-4.61, 0.66, 31.19], [-9.13, 0.52, 52.74], [-10.76, 3.37, 52.73], [-8.87, 4.2, 52.99], [-11.02, 1.35, 52.99], [0.01, 0.66, 51.19], [-7.94, 3.52, 51.19], [-11.9, 4.22, 51.15], [-7.99, 1.36, 51.15], [-8.94, 0.66, 49.33], [-10.94, 3.51, 49.33], [-8.91, 4.21, 49.37], [-10.97, 1.35, 49.37], [-11.92, 0.67, 47.56], [-7.96, 3.52, 47.56], [-11.91, 4.22, 47.56], [-7.97, 1.36, 47.56], [-8.93, 0.67, 45.76], [-10.95, 3.52, 45.76], [-8.92, 4.22, 45.76], [-10.96, 1.36, 45.76], [-11.92, 0.67, 43.97], [-7.96, 3.52, 43.97], [-11.91, 4.22, 43.97], [-7.97, 1.36, 43.97], [-8.93, 0.67, 42.17], [-10.95, 3.52, 42.17], [-8.92, 4.22, 42.17], [-10.96, 1.36, 42.17], [-11.92, 0.67, 40.37], [-7.96, 3.52, 40.37], [-11.91, 4.22, 40.37], [-7.97, 1.36, 40.37], [-8.93, 0.67, 38.58], [-10.95, 3.52, 38.57], [-8.92, 4.22, 38.57], [-10.96, 1.36, 38.58], [-11.92, 0.67, 36.78], [-7.96, 3.52, 36.78], [-11.91, 4.22, 36.78], [-7.97, 1.36, 36.78], [-8.85, 0.66, 34.97], [-10.91, 3.52, 35.0], [-8.88, 4.21, 34.93], [-10.88, 1.37, 35.03], [-11.89, 0.61, 33.35], [-8.0, 3.56, 33.05], [-0.03, 4.18, 33.26], [-8.01, 1.39, 33.11], [-9.1, 0.65, 31.41], [-11.35, 3.71, 31.26], [-9.11, 4.23, 31.3], [-11.2, 1.39, 31.4]], "largest_force_eV_per_A": 0.042}, "notes_on_the_results": {"warnings": ["The slab of InN carries a field, by which its levels are put 0.13 eV lower at the interface than in its middle. The values are less sure for that.", "r²SCAN all but closes InN's gap, so its edges are less sure.", "In r²SCAN's narrower gaps the two crystals' bands overlap, so charge that passes between them may make the offsets too small."]}, "run_times": ["structure search with the learned potential PET-MAD and D3 (176 atoms): 276 s on 16 vCPUs (Intel Xeon).", "r²SCAN+rVV10 potentials and edges of a bulk crystal in our DFT code, 2 runs (4 atoms): 4 to 5 s each on 16 vCPUs (AMD EPYC).", "HSE06 band edges of a bulk crystal in our DFT code, 2 runs (4 atoms): 6 to 8 s each on 16 vCPUs (AMD EPYC).", "r²SCAN+rVV10 relaxation of a slab in our DFT code, 5 runs (72 to 176 atoms): 66 to 802 s each on 16 vCPUs (AMD EPYC, Intel Xeon).", "r²SCAN+rVV10 single point of a slab in our DFT code, 5 runs (72 to 176 atoms): 53 to 222 s each on 16 vCPUs (AMD EPYC, Intel Xeon)."]}